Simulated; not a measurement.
{"material": "R-3m NaHoS₂(10-14) on Fd-3m Si(100)", "family": "junctions of semiconductors and insulators", "design": {"substrate": "Si", "film": "NaHoS2", "fit": 1}, "method": "One abrupt interface between two stoichiometric slabs in vacuum, at 0 K, with the film strained to the substrate. Indices are on the axes of each space group's standard setting. Each crystal was relaxed beforehand in r²SCAN+rVV10 in VASP. The learned potential PET-MAD ranked its faces and endings, and with D3 chose the arrangement, and but for magnetic metals and some other magnets set the film's thinning and inner displacements and each slab's far face, which DFT holds as they are. r²SCAN+rVV10 in our DFT code (PAW, 480 eV, dipole correction) relaxed up to 6 Å on each side of the interface, and the same atoms of each slab alone, for up to three pairs of endings. The values are those of the pair with the highest work of separation less the cost of its two cuts, which is the potential's less what the bare slabs gain in DFT. A further search with PET-MAD and D3 then tried the film's other turns and mirror images, with the endings that had ranked first. The best placing of each was relaxed in the same way. They're ranked against single points of the first search's leading pair on that build. Another orientation is ranked by its joined cell's energy, as far as that holds with and without the change in the bare film's. A lead of under 0.05 J/m² counts as a tie, or under 0.2 where a cell has rearranged. Band edges are those of the unstrained bulk crystals in HSE06, plus any spin–orbit shift, lined up by the atoms' potentials in each slab's middle, and followed to the interface along any field there. The spin–orbit shifts of NaHoS₂ are from r²SCAN in VASP.", "check_against_measurements": {"summary": "The valence offsets were compared with published measurements on 103 pairs, whatever face was measured, and the conduction offsets on 40, many of them derived from measured gaps. They were 0.91 and 0.93 eV off (root mean square). Half of the valence offsets were within 0.38 eV, but 19 missed by over 1 eV, and the worst by 3.9 eV. Sorted afterwards, those with a face that is said to be made neutral by a partly filled plane, or with a warning of a field, did no better than predicting no change, and those with a gap of over 6 eV were about 1.2 eV off. The work and the dipole are unchecked. About a fifth of the library was added after this comparison: most of its magnets, ordered alloys and semimetals, every crystal of over 24 atoms, and those with Pr, Nd or a noble gas.", "properties": {"valence offset": {"bar": "missed, with a mean error in a change of 0.92 eV, against a bar of 0.35 and 1.76 for predicting no change", "least_change_taken_as_resolved": "0.95 eV"}, "conduction offset": {"bar": "missed, with a mean error in a change of 0.70 eV, against a bar of 0.35 and 1.42 for predicting no change", "least_change_taken_as_resolved": "0.95 eV"}}}, "known_limit": "Our DFT code often warns that a k-mesh, which is shifted off Γ, lacks the crystal's symmetry. For 107 bulk crystals with that warning, the HSE06 gaps were within 0.1 eV of VASP's. Its effect on the slabs is untested.", "warnings": ["Nothing tests how far the two crystals would react in time, or whether this interface could be grown. Other faces, endings or oxygen contents can give very different values."], "caution": "Some of these results are doubtful; see the notes after them.", "substrate": {"formula": "Si", "space_group": "Fd-3m", "lattice_lengths_A": [5.431, 5.431, 5.431], "face": "(100)", "cells_in_the_ending": 1, "outer_planes_before_relaxing": "Si, Si at 1.4 Å, Si at 2.7 Å", "hse06_gap_eV": 1.12, "r2scan_rvv10_gap_without_spin_orbit_coupling_eV": 0.73, "spin_orbit_coupling_included": false, "bare_ionisation_energy_eV": null, "bare_electron_affinity_eV": null}, "film": {"formula": "NaHoS2", "space_group": "R-3m", "lattice_lengths_A": [3.932, 3.932, 19.651], "face": "(10-14)", "cells_in_the_ending": 1, "outer_planes_before_relaxing": "NaHoS₂, NaHoS₂ at 2.9 Å", "on_the_relaxed_bare_face": "each element's outermost atom lies at a depth of 0.0 Å for S, 0.1 Å for Na and 0.3 Å for Ho", "note": "The lattice lengths are the unstrained crystal's, and the bare levels the strained film's.", "hse06_gap_eV": 3.11, "r2scan_rvv10_gap_without_spin_orbit_coupling_eV": 2.57, "spin_orbit_coupling_included": true, "bare_ionisation_energy_eV": 5.75, "bare_electron_affinity_eV": 2.64}, "fit": "1 cell of NaHoS₂(10-14) on 2 of Si(100), with [1-210] along [01-1], in 29.5 Å² and 66 atoms; the film is strained by −2.3% and −3.6% in the plane and +1.7% along its normal", "values": {"valence_offset_eV": -1.47, "conduction_offset_eV": 0.53, "work_of_separation_J_per_m2": null, "shortest_distance_across_A": 2.22, "interface_dipole_eV": null, "alignment": "straddling (type I), with the lower conduction edge in Si and the higher valence edge in Si"}, "standard_errors": {}, "definitions": {"valence_offset_eV": "The film's valence edge less the substrate's.", "conduction_offset_eV": "The film's conduction edge less the substrate's.", "work_of_separation_J_per_m2": "The energy to part the interface into two relaxed slabs, with the film still strained.", "shortest_distance_across_A": "The shortest distance between an atom of the substrate and one of the film.", "interface_dipole_eV": "How far joining raises the film's levels against the substrate's, from where a common vacuum level puts them."}, "search": ["Si ends, before relaxing and in one cell of its face, in Si, Si at 1.4 Å, Si at 2.7 Å", "NaHoS₂ ends, before relaxing and in one cell of its face, in NaHoS₂, NaHoS₂ at 2.9 Å", "the far face of Si, away from the interface, is capped with hydrogen, which the count of atoms includes", "the potential has no spin, and was given Y in place of Ho"], "other_endings": null, "bonding": "shortest distance across 2.22 Å (S–Si, the film's atom first); contacts within 1.17 times their covalent radii and 0.7 Å of both atoms' shortest: S–Si 3.4 per nm² at 2.22 Å, Ho–Si 6.8 per nm² at 3.05 Å", "structure": {"cell_A": [[0.0, 3.84, 0.0], [-7.681, 0.0, 0.0], [0.0, 0.0, 56.0]], "symbols": "Si Si Si Si Si Si Si Si Si Si Si Si Si Si Si Si Si H H Si Si Si Si Si Si Si Si Si Si Si Si Si Si Si Si Si H H S Na Ho S S Na Ho S S Na Ho S S Na Ho S S Na Ho S S Na Ho S S Na Ho S", "substrate_atoms": 38, "positions_from_the_learned_potential_A": [[-1.92, 2.22, 7.91], [-3.84, 1.9, 9.2], [-3.84, 3.82, 10.55], [-1.92, 0.0, 11.91], [-1.92, 1.92, 13.26], [-3.84, 1.92, 14.62], [-3.84, -0.0, 15.98], [-1.92, -0.0, 17.34], [-1.92, 1.92, 18.69], [-3.84, 1.92, 20.05], [-3.84, -0.0, 21.41], [-1.92, -0.0, 22.77], [-1.92, 1.92, 24.13], [-3.82, 1.92, 25.54], [-3.8, 3.84, 26.94], [-1.83, 3.84, 28.28], [-1.07, 1.91, 29.41], [-1.93, 3.69, 7.68], [-1.92, 1.66, 6.53], [-5.76, 2.22, 7.91], [-0.0, 1.9, 9.2], [-7.68, 3.82, 10.55], [-5.76, 0.0, 11.91], [-5.76, 1.92, 13.26], [-7.68, 1.92, 14.62], [0.0, 0.0, 15.98], [-5.76, 3.84, 17.34], [-5.76, 1.92, 18.69], [-7.68, 1.92, 20.05], [-7.68, 3.84, 21.41], [-5.76, 3.84, 22.77], [-5.76, 1.92, 24.13], [-0.01, 1.92, 25.43], [-0.03, 3.84, 26.74], [-5.83, 3.84, 28.13], [-6.39, 1.91, 29.35], [-5.77, 3.69, 7.68], [-5.76, 1.66, 6.53], [-1.64, 1.92, 49.47], [-7.35, 0.0, 49.29], [-3.4, 3.84, 49.12], [-5.31, 1.92, 49.17], [-3.5, 0.0, 46.46], [-1.54, 1.92, 46.44], [-5.41, 1.92, 46.43], [-7.28, 0.0, 46.31], [-5.4, 1.92, 43.66], [-3.43, 0.0, 43.55], [-7.27, 0.0, 43.55], [-1.46, 1.92, 43.44], [-7.27, 0.0, 40.82], [-5.3, 1.92, 40.71], [-1.46, 1.92, 40.71], [-3.33, 0.0, 40.6], [-1.46, 1.92, 37.97], [-7.17, 0.0, 37.86], [-3.33, 0.0, 37.86], [-5.2, 1.92, 37.75], [-3.27, 0.0, 35.14], [-1.28, 1.92, 35.1], [-5.18, 1.92, 34.97], [-7.05, 0.0, 34.55], [-4.83, 1.92, 32.33], [-2.92, 0.0, 32.35], [-6.62, 3.84, 31.73], [-1.1, 1.92, 31.63]], "relaxed_positions_A": [[-1.92, 2.22, 7.91], [-3.84, 1.9, 9.2], [-3.84, 3.82, 10.55], [-1.92, 0.0, 11.91], [-1.92, 1.92, 13.26], [-3.84, 1.92, 14.62], [-3.84, 0.0, 15.98], [-1.92, 0.0, 17.34], [-1.92, 1.92, 18.69], [-3.84, 1.92, 20.05], [-3.84, 0.0, 21.41], [-1.92, 0.0, 22.77], [-1.92, 1.92, 24.13], [-3.82, 1.92, 25.55], [-3.79, 3.84, 26.95], [-1.81, 3.84, 28.31], [-1.02, 1.92, 29.46], [-1.93, 3.69, 7.68], [-1.92, 1.66, 6.53], [-5.76, 2.22, 7.91], [-0.0, 1.9, 9.2], [-7.68, 3.82, 10.55], [-5.76, 0.0, 11.91], [-5.76, 1.92, 13.26], [-7.68, 1.92, 14.62], [0.0, 0.0, 15.98], [-5.76, 3.84, 17.34], [-5.76, 1.92, 18.69], [-7.68, 1.92, 20.05], [-7.68, 3.84, 21.41], [-5.76, 3.84, 22.77], [-5.76, 1.92, 24.13], [-0.01, 1.92, 25.44], [-0.02, 3.84, 26.76], [-5.82, 3.84, 28.14], [-6.33, 1.92, 29.4], [-5.77, 3.69, 7.68], [-5.76, 1.66, 6.53], [-1.65, 1.92, 49.49], [-7.37, 0.0, 49.31], [-3.41, 3.84, 49.15], [-5.33, 1.92, 49.2], [-3.52, 0.0, 46.49], [-1.55, 1.92, 46.47], [-5.42, 1.92, 46.46], [-7.29, 0.0, 46.34], [-5.41, 1.92, 43.69], [-3.44, 0.0, 43.58], [-7.28, 0.0, 43.58], [-1.47, 1.92, 43.47], [-7.28, 0.0, 40.84], [-5.31, 1.92, 40.73], [-1.47, 1.92, 40.73], [-3.34, 0.0, 40.62], [-1.47, 1.92, 38.0], [-7.18, 0.0, 37.88], [-3.34, 0.0, 37.89], [-5.21, 1.92, 37.78], [-3.28, 0.0, 35.19], [-1.29, 1.92, 35.1], [-5.2, 1.92, 34.99], [-7.05, 0.0, 34.57], [-4.81, 1.92, 32.39], [-2.91, 0.0, 32.37], [-6.6, 3.84, 31.75], [-1.07, 1.92, 31.68]], "largest_force_eV_per_A": 0.02}, "notes_on_the_results": {"warnings": ["Alone, the slab of Si has rearranged, moving an atom of Si by 1.3 Å. Its bare levels are that slab's, and the work is measured against it.", "The 4f electrons of Ho are held in the core, as for a trivalent atom. The earlier build, which ran the first search's pairs and any first HSE06 run, had pslibrary's PAW files with an added f projector that was set by agreement with VASP.", "The comparison with measurements was made on an earlier build than this pair's runs, and wasn't repeated on theirs."], "why_null": "Values of bare_ionisation_energy_eV, bare_electron_affinity_eV, work_of_separation_J_per_m2, interface_dipole_eV and other_endings that aren't known to be sound are left out."}, "run_times": ["structure search with the learned potential PET-MAD and D3 (66 atoms): 132 s on 16 vCPUs (AMD EPYC).", "r²SCAN+rVV10 potentials and edges of a bulk crystal in our DFT code, 2 runs (2 to 4 atoms): 4 to 5 s each on 16 vCPUs (AMD EPYC, Intel Xeon).", "HSE06 band edges of a bulk crystal in our DFT code (2 atoms): 6 s on 16 vCPUs (Intel Xeon).", "HSE06 band edges of a bulk crystal in our DFT code (4 atoms): 23 s on 16 vCPUs (Intel Xeon).", "r²SCAN+rVV10 relaxation of a slab in our DFT code, 3 runs (28 to 66 atoms): 22 to 85 s each on 16 vCPUs (AMD EPYC, Intel Xeon).", "r²SCAN+rVV10 single point of a slab in our DFT code, 3 runs (28 to 66 atoms): 23 to 66 s each on 16 vCPUs (AMD EPYC).", "structure search with the learned potential PET-MAD and D3 (66 atoms): 128 s on 16 vCPUs (AMD EPYC).", "r²SCAN+rVV10 single point of a slab in our DFT code, 6 runs (28 to 66 atoms): 42 to 186 s each on 8 vCPUs (Intel Xeon).", "potentials and band edges of a bulk crystal in our DFT code, in r²SCAN+rVV10, 2 runs (2 to 4 atoms): 4 to 12 s each on 16 vCPUs (AMD EPYC, Intel Xeon).", "r²SCAN+rVV10 relaxation of a slab in our DFT code, 3 runs (28 to 66 atoms): 60 to 159 s each on 8 vCPUs (AMD EPYC, Intel Xeon).", "HSE06 band edges of Si, at listed points and over the zone, in our DFT code (2 atoms): 7 s on 16 vCPUs (AMD EPYC).", "HSE06 band edges of NaHoS₂, at listed points and over the zone, in our DFT code (4 atoms): 15 s on 16 vCPUs (AMD EPYC)."]}